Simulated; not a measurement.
{"formula": "RaHf(PO4)2", "space_group": "C2/m", "property": "Bader charges", "method": {"name": "r²SCAN, with Bader's analysis of the density", "program": "our DFT code", "known_error": "In our tests on over 100 crystals, our DFT code's and VASP's mean charges of an element differed by 0.01 e in the median, and by about 0.3 e at most, in perchlorates, where our DFT code's match a calculation with all the electrons."}, "notes": ["Sites are numbered by element in the order of the structure's list, and are given only where an element's atoms differ by 0.05 e or more.", "A Bader charge is not an oxidation state: in a salt it's usually smaller, and in an alloy it also counts how the atoms share the space.", "Our own script averages the atoms' charges, and gives any maximum of the density on a bond between two like atoms of a non-metal or metalloid to those atoms.", "The values leave out spin–orbit coupling.", "The remaining notes are on the crystal's structure and ground state.", "Nearly all the compounds of Ra from which the hull is built are copies of like elements' compounds, so a missing competing phase is likelier than usual.", "The gap in r²SCAN is typically 20 to 30% too narrow, by our tests."], "values": {"mean_charges_e": {"Ra": 1.75, "Hf": 2.84, "P": 3.9, "O": -1.55}, "charges_of_unlike_sites_e": {"O1": -1.52, "O2": -1.59, "O3": -1.54}, "mean_basin_volumes_Å3": {"Ra": 29.6, "Hf": 9.8, "P": 2.8, "O": 16.8}}, "structure": {"cell": {"a": 8.68, "b": 5.319, "c": 8.057, "beta": 93.37}, "sites": [["Ra", "2a", 0, 0, 0], ["Hf", "2c", 0, 0, 0.5], ["P", "4i", 0.3611, 0, 0.7152], ["O", "4i", 0.2229, 0, 0.588], ["O", "4i", 0.317, 0, 0.8941], ["O", "8j", 0.0401, 0.2643, 0.3177]], "relaxed_in": "r²SCAN", "starting_structure": "a guess, made by putting other elements into another crystal's structure, with its cell estimated from like compounds, by learned potentials and a fit to DFT's volumes"}, "ground_state": {"method": "r²SCAN", "program": "our DFT code", "energy_above_hull_meV_per_atom": 0, "magnetic_order": "none"}, "notes_on_the_results": {"notes": ["The basins leave out 3% of the cell, where the density is under 0.001 electrons per bohr³."]}, "run_times": {"this_property": ["Our DFT code, r²SCAN single point with Bader charges (12 atoms, 240 k-points): 61 s on 4 vCPUs (Intel Xeon)."]}}